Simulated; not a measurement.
{"subject": "Diffusion of Zn in place of Al, with one Al vacancy, along the Σ5 (310)[001] symmetric tilt boundary of IrAl (CsCl type)", "series": ["Vacancies, alone or with a guest, diffusing along the Σ5 (310)[001] symmetric tilt boundary of IrAl (CsCl type), in which the moving element changes", "Diffusion of Zn in place of Al, with one Al vacancy, along grain boundaries of IrAl (CsCl type), in which the boundary changes"], "method": "Plane-wave PAW r²SCAN, at a cutoff of 570 eV, with no spin–orbit coupling, zero-point energy, tunnelling or entropy. The periodic cell has 156 sites and one defect, 9.0 Å from its images. Its size is fixed, as are the atoms at its second boundary, 12.8 Å away. The perfect crystal's cell has 128 sites, and meshes that are about as dense. The perfect crystal's lowest form was also relaxed in r²SCAN in a cell of 432 sites. That changes its lowest energy by -0.14 eV in r²SCAN, and the segregation energies count from there. PBEsol and RPBE take r²SCAN's change. The perfect crystal's barriers are still the smaller cell's. A learned potential proposed the defect's forms and the hops between them, some of several atoms at once, within about 4.5 Å of the boundary. An optimiser of ours then relaxed on r²SCAN's forces the forms that might be lowest, and the forms and saddles of the lowest routes, aiming at 0.03 eV/Å, on 4 k-points and with a Gaussian smearing of 0.25 eV. Those runs had no spin. It passed by those of the host's hops that the potential, corrected by the case's DFT results, put about 0.3 eV or more under their route's top. Hops in which atoms pass from site to site in a ring round the cell, or that take an antisite about half its width from the rest of the defect, were left out. Each relaxed hop was traced from end to end, in steps that move no atom by more than about 1 Å, so a short one may have no points but its ends and its top. No frequencies were calculated. Each energy is a single point on 26 k-points, with a search for lower electronic states, extrapolated from a smearing of 0.15 eV. There the program solves a few k-points and interpolates to the rest, and the search's trials take a coarser mesh. The other methods are such single points on r²SCAN's deciding structures, on 26 k-points, scaled to their own volume of IrAl: PBEsol (330 eV, lengths × 0.9984) and RPBE (330 eV, lengths × 1.0128). Lengths, charges and moments are r²SCAN's. A route is a chain of hops that carries Zn on without end, at least partly along the named direction, and its migration barrier is its highest point over that defect's lowest form. A guest and its vacancy or extra atom travel together, within about half the cell's width, so routes on which they part are left out. Of the host's atoms only Al was sent from site to site, so forms and routes with antisites weren't sought, though any that turned up count. They could raise or lower the barrier. Each migration barrier counts from the lowest state in its own cell, so where the boundary binds the mover it can have a higher one than the crystal and still carry more.", "known_errors": "In random cases without a gap, a second search, twice as hard and on another potential, changed the easiest direction's value by 0.03 eV on average (2% of the mean value), and by over 0.1 eV in 4 of 32, and the other direction's by 0.02 eV on average (1% of the mean value), and by over 0.1 eV in 3 of 32. In tests, mostly of metals' grain boundaries, a new search in a cell of about twice the area changed the easiest direction's value by 0.15 eV on average (8% of the mean value), and by over 0.1 eV in 7 of 12, and the other direction's by 0.13 eV on average (6% of the mean value), and by over 0.1 eV in 3 of 11. One ordered boundary or interface at 0 K isn't a real one, which is more disordered and has many routes. Perfect IrAl is barely stable against vacancies, and in r²SCAN slightly unstable. ", "lab_check": "Too few measurements could be compared to pass or fail our migration barriers in conducting compounds. The mean error of r²SCAN was 1.56 eV for 3 loosely measured activation energies of guests in films of TiN (205% of their size, with all of ours too high). Such measurements disagree widely, and a film may have open gaps between its grains.", "clean_boundary": {"method": "r²SCAN", "crystal": "CsCl type", "sigma": 5, "disorientation_deg": 36.87, "energy_J_m2": 1.369, "excess_volume_A": 0.5, "work_of_separation_J_m2": 3.67, "roomiest_hole_radius_A": 2.25, "roomiest_hole_radius_in_the_bulk_A": 1.67, "repeat_in_coincidence_cells": 1, "found_by": "A search of 1,011 trials on interatomic potentials, ranked by the learned PET-MAD, varied the grains' slide, the boundary's number of atoms and its repeat, at the crystal's composition. r²SCAN relaxed the lowest candidates, and this is the lowest of those that ended soundly, or the simplest that ties with it."}, "in_the_perfect_crystal": [{"defect": "Zn in place of Al, with one Al vacancy", "searched": {"PET-MAD": {"starts": 20, "forms": 6, "paths": 6}, "r²SCAN": {"forms": 6, "paths": 2, "further_tops_looked_at": 1}}, "forms": [{"form": "A", "Zn": {"neighbours_A": {"Ir": [2.62, 2.62, 2.62, 2.62, 2.62, 2.62, 2.62, 2.62], "Al": [2.97, 2.97, 2.98, 2.98, 2.98, 2.98]}, "next_atom_beyond_those_A": 4.23, "Voronoi_volume_A3": 13.7, "from_the_nearest_Al_site_A": 0.0, "Bader_charge_e": 0.64}, "emptiest_Al_site_before_it_was_emptied": {"neighbours_A": {"Ir": [2.59, 2.59, 2.59, 2.59, 2.59, 2.59, 2.59, 2.59], "Al": [2.99, 2.99, 2.99, 2.99, 2.99, 2.99]}, "next_atom_beyond_those_A": 4.23, "Voronoi_volume_A3": 13.4}, "nearest_atom_to_that_site_now_A": 2.6, "Zn_to_that_A": 8.47, "over_the_lowest_form_eV": {"r²SCAN": 0.0}}, {"form": "B", "Zn": {"neighbours_A": {"Ir": [2.61, 2.61, 2.61, 2.61, 2.62, 2.62, 2.62, 2.62], "Al": [2.97, 2.97, 2.98, 2.98, 2.99, 2.99]}, "next_atom_beyond_those_A": 4.23, "Voronoi_volume_A3": 13.6, "from_the_nearest_Al_site_A": 0.0, "Bader_charge_e": 0.64}, "emptiest_Al_site_before_it_was_emptied": {"neighbours_A": {"Ir": [2.59, 2.59, 2.59, 2.59, 2.59, 2.59, 2.59, 2.59], "Al": [2.99, 2.99, 2.99, 2.99, 2.99, 2.99]}, "next_atom_beyond_those_A": 4.23, "Voronoi_volume_A3": 13.4}, "nearest_atom_to_that_site_now_A": 2.59, "Zn_to_that_A": 6.69, "over_the_lowest_form_eV": {"r²SCAN": 0.03}}, {"form": "C", "Zn": {"neighbours_A": {"Ir": [2.6, 2.6, 2.62, 2.62, 2.62, 2.62, 2.63, 2.63], "Al": [2.95, 2.95, 2.97, 2.97, 2.99, 2.99]}, "next_atom_beyond_those_A": 4.21, "Voronoi_volume_A3": 13.6, "from_the_nearest_Al_site_A": 0.02, "Bader_charge_e": 0.63}, "emptiest_Al_site_before_it_was_emptied": {"neighbours_A": {"Ir": [2.59, 2.59, 2.59, 2.59, 2.59, 2.59, 2.59, 2.59], "Al": [2.99, 2.99, 2.99, 2.99, 2.99, 2.99]}, "next_atom_beyond_those_A": 4.23, "Voronoi_volume_A3": 13.4}, "nearest_atom_to_that_site_now_A": 2.58, "Zn_to_that_A": 4.22, "over_the_lowest_form_eV": {"r²SCAN": 0.07}}, {"form": "D", "Zn": {"neighbours_A": {"Ir": [2.58, 2.58, 2.58, 2.58, 2.65, 2.65, 2.65, 2.65], "Al": [2.96, 2.96, 2.96, 2.96, 3.05]}, "next_atom_beyond_those_A": 4.13, "Voronoi_volume_A3": 14.0, "from_the_nearest_Al_site_A": 0.07, "Bader_charge_e": 0.61}, "emptiest_Al_site_before_it_was_emptied": {"neighbours_A": {"Ir": [2.59, 2.59, 2.59, 2.59, 2.59, 2.59, 2.59, 2.59], "Al": [2.99, 2.99, 2.99, 2.99, 2.99, 2.99]}, "next_atom_beyond_those_A": 4.23, "Voronoi_volume_A3": 13.4}, "nearest_atom_to_that_site_now_A": 2.6, "Zn_to_that_A": 2.93, "over_the_lowest_form_eV": {"r²SCAN": 0.17}}], "main_hops": [{"hop": 1, "between_forms": ["D", "D"], "atoms_that_move_A": [["Zn", 2.86]], "Zn_at_the_top": {"neighbours_A": {"Ir": [2.32, 2.32, 2.32, 2.33]}, "next_atom_beyond_those_A": 3.3, "Voronoi_volume_A3": 17.4, "Bader_charge_e": 0.53}, "top_over_its_two_ends_eV": {"r²SCAN": [1.94, 1.94]}, "top_over_the_lowest_form_eV": {"r²SCAN": 2.11}}, {"hop": 2, "between_forms": ["C", "D"], "atoms_that_move_A": [["Al", 2.86]], "Al_at_the_top": {"neighbours_A": {"Ir": [2.3, 2.3, 2.31, 2.31]}, "next_atom_beyond_those_A": 3.28, "Voronoi_volume_A3": 17.2, "Bader_charge_e": 2.18}, "top_over_its_two_ends_eV": {"r²SCAN": [2.51, 2.41]}, "top_over_the_lowest_form_eV": {"r²SCAN": 2.58}}], "lowest_route_in_any_direction": {"hops_in_a_repeat": 5, "repeat_A": 2.99, "highest_hop": 2, "migration_barrier_eV": {"r²SCAN": 2.58, "PBEsol": 2.53, "RPBE": 2.28}}}], "at_the_boundary": [{"defect": "Zn in place of Al, with one Al vacancy", "searched": {"PET-MAD": {"starts": 91, "forms": 74, "paths": 137}, "r²SCAN": {"forms": 18, "paths": 13, "further_tops_looked_at": 2}}, "forms": [{"form": "A", "Zn": {"height_A": 1.2, "neighbours_A": {"Al": [2.46, 2.9, 2.91, 2.98, 2.99, 3.1], "Ir": [2.57, 2.58, 2.58, 2.6, 2.66, 2.68]}, "next_atom_beyond_those_A": 3.95, "Voronoi_volume_A3": 14.5, "from_the_nearest_Al_site_A": 0.1}, "emptiest_Al_site_before_it_was_emptied": {"height_A": 1.3, "neighbours_A": {"Ir": [2.52, 2.52, 2.55, 2.55, 2.64, 2.64], "Al": [2.6, 2.88, 2.92, 2.99, 2.99, 3.11]}, "next_atom_beyond_those_A": 3.96, "Voronoi_volume_A3": 14.5}, "nearest_atom_to_that_site_now_A": 2.24, "Zn_to_that_A": 3.9, "over_the_lowest_form_eV": {"r²SCAN": 0.0}}, {"form": "B", "Zn": {"height_A": 1.23, "neighbours_A": {"Al": [2.45, 2.88, 2.89, 3.08, 3.14], "Ir": [2.52, 2.57, 2.6, 2.64, 2.7, 2.73]}, "next_atom_beyond_those_A": 3.6, "Voronoi_volume_A3": 15.3, "from_the_nearest_Al_site_A": 0.12}, "emptiest_Al_site_before_it_was_emptied": {"height_A": 1.3, "neighbours_A": {"Ir": [2.52, 2.52, 2.55, 2.55, 2.64, 2.64], "Al": [2.6, 2.88, 2.92, 2.99, 2.99, 3.11]}, "next_atom_beyond_those_A": 3.96, "Voronoi_volume_A3": 14.5}, "nearest_atom_to_that_site_now_A": 2.22, "Zn_to_that_A": 2.9, "over_the_lowest_form_eV": {"r²SCAN": 0.05}}, {"form": "C", "Zn": {"height_A": 0.06, "neighbours_A": {"Ir": [2.64, 2.65], "Al": [2.66]}, "next_atom_beyond_those_A": 2.94, "Voronoi_volume_A3": 19.3, "from_the_nearest_Al_site_A": 1.28, "Bader_charge_e": 0.59}, "emptiest_Al_site_before_it_was_emptied": {"height_A": 1.3, "neighbours_A": {"Ir": [2.52, 2.52, 2.55, 2.55, 2.64, 2.64], "Al": [2.6, 2.88, 2.92, 2.99, 2.99, 3.11]}, "next_atom_beyond_those_A": 3.96, "Voronoi_volume_A3": 14.5}, "nearest_atom_to_that_site_now_A": 1.39, "Zn_to_that_A": 1.39, "over_the_lowest_form_eV": {"r²SCAN": 0.22}}, {"form": "D", "Zn": {"height_A": 0.03, "neighbours_A": {"Ir": [2.69, 2.69, 2.72, 2.72, 2.73, 2.73, 2.81, 2.81], "Al": [2.94, 2.95, 2.98, 2.99, 3.26]}, "next_atom_beyond_those_A": 4.18, "Voronoi_volume_A3": 15.9, "from_the_nearest_Al_site_A": 0.14, "Bader_charge_e": 0.55}, "emptiest_Al_site_before_it_was_emptied": {"height_A": 3.09, "neighbours_A": {"Ir": [2.49, 2.49, 2.6, 2.6, 2.61, 2.61, 2.63, 2.63]}, "next_atom_beyond_those_A": 2.96, "Voronoi_volume_A3": 13.4}, "nearest_atom_to_that_site_now_A": 2.39, "Zn_to_that_A": 3.26, "over_the_lowest_form_eV": {"r²SCAN": 1.46}}, {"form": "E", "Zn": {"height_A": 1.9, "neighbours_A": {"Ir": [2.57, 2.62, 2.68, 2.7, 2.71, 2.72, 2.75, 2.79], "Al": [2.93, 2.95, 3.02, 3.04, 3.19]}, "next_atom_beyond_those_A": 3.83, "Voronoi_volume_A3": 15.2, "from_the_nearest_Al_site_A": 0.07, "Bader_charge_e": 0.6}, "emptiest_Al_site_before_it_was_emptied": {"height_A": 3.09, "neighbours_A": {"Ir": [2.49, 2.49, 2.6, 2.6, 2.61, 2.61, 2.63, 2.63]}, "next_atom_beyond_those_A": 2.96, "Voronoi_volume_A3": 13.4}, "nearest_atom_to_that_site_now_A": 2.36, "Zn_to_that_A": 4.23, "over_the_lowest_form_eV": {"r²SCAN": 1.62}}, {"form": "F", "Zn": {"height_A": 1.96, "neighbours_A": {"Ir": [2.55, 2.55, 2.66, 2.66, 2.72, 2.72, 2.75, 2.75], "Al": [2.91, 2.94, 2.94, 3.15]}, "next_atom_beyond_those_A": 3.88, "Voronoi_volume_A3": 15.0, "from_the_nearest_Al_site_A": 0.02, "Bader_charge_e": 0.56}, "emptiest_Al_site_before_it_was_emptied": {"height_A": 3.09, "neighbours_A": {"Ir": [2.49, 2.49, 2.6, 2.6, 2.61, 2.61, 2.63, 2.63]}, "next_atom_beyond_those_A": 2.96, "Voronoi_volume_A3": 13.4}, "nearest_atom_to_that_site_now_A": 2.36, "Zn_to_that_A": 3.03, "over_the_lowest_form_eV": {"r²SCAN": 1.66}}, {"form": "G", "Zn": {"height_A": 3.07, "neighbours_A": {"Ir": [2.52, 2.52, 2.61, 2.61, 2.63, 2.63, 2.66, 2.66], "Al": [2.91, 2.98, 2.98, 3.01, 3.03]}, "next_atom_beyond_those_A": 4.11, "Voronoi_volume_A3": 13.8, "from_the_nearest_Al_site_A": 0.04, "Bader_charge_e": 0.59}, "emptiest_Al_site_before_it_was_emptied": {"height_A": 0.0, "neighbours_A": {"Ir": [2.71, 2.71, 2.71, 2.71, 2.73, 2.73, 2.73, 2.73], "Al": [2.99, 2.99, 3.11, 3.11, 3.24, 3.24]}, "next_atom_beyond_those_A": 4.27, "Voronoi_volume_A3": 15.9}, "nearest_atom_to_that_site_now_A": 2.68, "Zn_to_that_A": 3.21, "over_the_lowest_form_eV": {"r²SCAN": 1.92}}], "main_hops": [{"hop": 1, "between_forms": ["A", "C"], "atoms_that_move_A": [["Al", 2.87], ["Zn", 1.19]], "Zn_at_the_top": {"height_A": 1.0, "neighbours_A": {"Ir": [2.57, 2.6, 2.65, 2.65, 2.66, 2.76], "Al": [2.67, 2.87, 2.97, 3.08, 3.11, 3.23]}, "next_atom_beyond_those_A": 3.71, "Voronoi_volume_A3": 16.3, "Bader_charge_e": 0.5}, "top_over_its_two_ends_eV": {"r²SCAN": [1.09, 0.87]}, "top_over_the_lowest_form_eV": {"r²SCAN": 1.09}}, {"hop": 2, "between_forms": ["D", "G"], "atoms_that_move_A": [["Zn", 3.23]], "Zn_at_the_top": {"height_A": 1.6, "neighbours_A": {"Ir": [2.32, 2.33, 2.36, 2.36]}, "next_atom_beyond_those_A": 3.17, "Voronoi_volume_A3": 18.7, "Bader_charge_e": 0.52}, "top_over_its_two_ends_eV": {"r²SCAN": [2.52, 2.06]}, "top_over_the_lowest_form_eV": {"r²SCAN": 3.98}}, {"hop": 3, "between_forms": ["E", "F"], "atoms_that_move_A": [["Al", 2.91]], "Al_at_the_top": {"height_A": 3.05, "neighbours_A": {"Ir": [2.29, 2.29, 2.35, 2.46]}, "next_atom_beyond_those_A": 2.96, "Voronoi_volume_A3": 17.2, "Bader_charge_e": 2.2}, "top_over_its_two_ends_eV": {"r²SCAN": [2.56, 2.51]}, "top_over_the_lowest_form_eV": {"r²SCAN": 4.17}}], "lowest_route_along_[001]": {"hops_in_a_repeat": 5, "repeat_A": {"[001]": 2.99, "[1-30]": 0.0}, "highest_hop": 1, "migration_barrier_eV": {"r²SCAN": 1.09, "PBEsol": 1.08, "RPBE": 0.93}}, "lowest_route_along_[1-30]": {"hops_in_a_repeat": 20, "repeat_A": {"[001]": 0.0, "[1-30]": 9.47}, "highest_hop": 3, "migration_barrier_eV": {"r²SCAN": 4.17, "PBEsol": 4.16, "RPBE": 3.72}}}], "result": {"in the perfect crystal": {"migration_barrier_eV": {"r²SCAN": 2.58, "PBEsol": 2.53, "RPBE": 2.28}}, "along [001]": {"migration_barrier_eV": {"r²SCAN": 1.09, "PBEsol": 1.08, "RPBE": 0.93}}, "along [1-30]": {"migration_barrier_eV": {"r²SCAN": 4.17, "PBEsol": 4.16, "RPBE": 3.72}}, "easiest_direction_less_the_perfect_crystal_eV": {"r²SCAN": -1.49, "PBEsol": -1.45, "RPBE": -1.35}, "with_the_segregation_energy_counted": {"about": "That difference plus the segregation energy is the change in the activation energy of the flux that this defect carries, while it's dilute and in equilibrium with the perfect crystal. A strongly bound one soon fills its sites, and then gains less. Another defect may carry more."}, "log10_rates": {"about": "The common logarithm of (kT/h) exp(−E/kT), per second, with that migration barrier as E. The prefactor is assumed, and entropies and correlation are left out, so it may be off by a few powers of ten. It's for a defect that is already there.", "at_100_C": {"easiest direction": {"r²SCAN": -1.8, "PBEsol": -1.7, "RPBE": 0.3, "spread": 2.1}, "perfect crystal": {"r²SCAN": -22.0, "PBEsol": -21.3, "RPBE": -17.9, "spread": 4.1}}, "at_400_C": {"easiest direction": {"r²SCAN": 5.0, "PBEsol": 5.1, "RPBE": 6.2, "spread": 1.2}, "perfect crystal": {"r²SCAN": -6.2, "PBEsol": -5.8, "RPBE": -3.9, "spread": 2.3}}}}, "structures": {"of": "Zn in place of Al, with one Al vacancy, at the boundary, relaxed in r²SCAN", "cell_A": [[8.9808, 0.0, 0.0], [0.0, 9.4666, 0.0], [0.0, 0.0, 25.6128]], "boundary_at_z_A": 12.81, "symbols": "Ir Ir Ir Ir Ir Ir Ir Ir Ir Al Al Al Al Al Al Al Al Al Al Al Al Al Al Al Ir Ir Ir Ir Ir Ir Ir Ir Ir Ir Ir Ir Ir Ir Ir Ir Ir Ir Ir Ir Ir Ir Ir Ir Ir Ir Ir Ir Ir Ir Ir Ir Ir Ir Ir Ir Ir Ir Ir Ir Ir Ir Ir Ir Ir Ir Ir Ir Ir Ir Ir Ir Ir Ir Ir Ir Ir Ir Ir Ir Ir Ir Ir Ir Ir Ir Ir Ir Ir Al Al Al Al Al Al Al Al Al Al Al Al Al Al Al Al Al Al Al Al Al Al Al Al Al Al Al Al Al Al Al Al Al Al Al Al Al Al Al Al Al Al Al Al Al Al Al Al Al Al Al Al Al Al Al Al Al Al Al Al Al Zn", "lowest_form_A": [[0.0, 9.08, 0.0], [0.0, 6.04, 1.29], [0.0, 6.04, 24.32], [2.99, 9.08, 0.0], [2.99, 6.04, 1.29], [2.99, 6.04, 24.32], [5.99, 9.08, 0.0], [5.99, 6.04, 1.29], [5.99, 6.04, 24.32], [1.5, 4.19, 0.0], [1.5, 1.36, 1.3], [1.5, 7.98, 1.96], [1.5, 7.98, 23.66], [1.5, 1.36, 24.31], [4.49, 4.19, 0.0], [4.49, 1.36, 1.3], [4.49, 7.98, 1.96], [4.49, 7.98, 23.66], [4.49, 1.36, 24.31], [7.48, 4.19, 0.0], [7.48, 1.36, 1.3], [7.48, 7.98, 1.96], [7.48, 7.98, 23.66], [7.48, 1.36, 24.31], [-0.0, 3.26, 2.1], [0.0, 0.4, 3.09], [0.0, 7.1, 4.06], [0.0, 4.25, 5.01], [0.0, 1.41, 5.93], [0.0, 8.06, 6.93], [0.0, 5.24, 7.83], [0.0, 2.39, 8.78], [-0.0, 9.08, 9.74], [-0.02, 6.19, 10.74], [0.0, 3.42, 11.53], [-0.02, 0.46, 12.84], [0.0, 3.41, 14.09], [0.0, 6.21, 14.86], [0.0, 9.05, 15.84], [0.0, 2.38, 16.84], [0.0, 5.23, 17.78], [0.0, 8.06, 18.67], [0.0, 1.41, 19.68], [0.0, 4.24, 20.6], [0.0, 7.09, 21.55], [0.0, 0.39, 22.52], [0.0, 3.26, 23.51], [2.99, 3.26, 2.1], [2.99, 0.4, 3.09], [2.99, 7.1, 4.06], [2.99, 4.25, 5.01], [3.0, 1.41, 5.92], [3.0, 8.06, 6.93], [3.0, 5.24, 7.84], [3.0, 2.39, 8.77], [3.02, 9.07, 9.77], [3.03, 6.21, 10.78], [2.99, 3.41, 11.52], [2.98, 0.55, 12.79], [3.0, 3.38, 14.09], [2.98, 6.16, 14.86], [3.01, 9.05, 15.85], [3.0, 2.39, 16.84], [3.0, 5.23, 17.79], [3.0, 8.05, 18.69], [2.99, 1.41, 19.69], [2.99, 4.24, 20.61], [2.99, 7.09, 21.55], [2.99, 0.39, 22.52], [2.99, 3.26, 23.51], [5.99, 3.26, 2.1], [5.99, 0.4, 3.09], [5.99, 7.1, 4.06], [5.99, 4.25, 5.01], [5.99, 1.41, 5.93], [5.98, 8.06, 6.94], [5.99, 5.24, 7.84], [5.99, 2.39, 8.78], [5.97, 9.06, 9.78], [5.98, 6.23, 10.79], [5.99, 3.42, 11.52], [6.01, 0.51, 12.76], [5.98, 3.38, 14.09], [6.0, 6.16, 14.87], [5.97, 9.06, 15.86], [5.98, 2.39, 16.84], [5.98, 5.23, 17.79], [5.98, 8.05, 18.69], [5.99, 1.41, 19.69], [5.99, 4.24, 20.61], [5.99, 7.09, 21.55], [5.99, 0.39, 22.52], [5.99, 3.26, 23.51], [1.5, 5.18, 3.1], [1.5, 2.36, 4.01], [1.5, 8.96, 5.01], [1.5, 6.17, 5.94], [1.5, 3.32, 6.91], [1.51, 0.51, 7.87], [1.51, 7.12, 8.88], [1.5, 4.31, 9.75], [1.49, 1.47, 10.86], [1.51, 5.27, 12.82], [1.57, 8.13, 14.06], [1.51, 1.47, 14.78], [1.52, 4.32, 15.86], [1.51, 7.11, 16.75], [1.52, 0.49, 17.73], [1.5, 3.31, 18.7], [1.5, 6.16, 19.67], [1.5, 8.96, 20.6], [1.49, 2.36, 21.6], [1.5, 5.18, 22.51], [4.49, 5.18, 3.1], [4.49, 2.36, 4.01], [4.49, 8.96, 5.01], [4.49, 6.17, 5.94], [4.49, 3.32, 6.91], [4.49, 0.51, 7.87], [4.49, 7.12, 8.88], [4.49, 4.32, 9.76], [4.49, 1.48, 10.85], [4.47, 8.13, 11.86], [4.49, 5.26, 12.85], [4.5, 1.4, 14.72], [4.49, 4.29, 15.86], [4.49, 7.12, 16.68], [4.49, 0.5, 17.75], [4.49, 3.31, 18.7], [4.49, 6.16, 19.68], [4.49, 8.96, 20.6], [4.49, 2.36, 21.6], [4.49, 5.18, 22.52], [7.48, 5.18, 3.1], [7.48, 2.36, 4.01], [7.48, 8.96, 5.01], [7.48, 6.17, 5.94], [7.49, 3.32, 6.92], [7.48, 0.51, 7.87], [7.48, 7.12, 8.86], [7.48, 4.31, 9.75], [7.49, 1.49, 10.85], [7.5, 8.14, 11.53], [7.48, 5.27, 12.82], [7.41, 8.13, 14.09], [7.48, 1.47, 14.78], [7.47, 4.31, 15.86], [7.47, 7.11, 16.76], [7.46, 0.5, 17.73], [7.48, 3.31, 18.7], [7.48, 6.16, 19.67], [7.48, 8.96, 20.6], [7.49, 2.36, 21.6], [7.48, 5.18, 22.51], [1.5, 8.12, 11.6]], "top_of_the_easiest_route_A": [[0.0, 9.08, 0.0], [0.0, 6.04, 1.29], [0.0, 6.04, 24.32], [2.99, 9.08, 0.0], [2.99, 6.04, 1.29], [2.99, 6.04, 24.32], [5.99, 9.08, 0.0], [5.99, 6.04, 1.29], [5.99, 6.04, 24.32], [1.5, 4.19, 0.0], [1.5, 1.36, 1.3], [1.5, 7.98, 1.96], [1.5, 7.98, 23.66], [1.5, 1.36, 24.31], [4.49, 4.19, 0.0], [4.49, 1.36, 1.3], [4.49, 7.98, 1.96], [4.49, 7.98, 23.66], [4.49, 1.36, 24.31], [7.48, 4.19, 0.0], [7.48, 1.36, 1.3], [7.48, 7.98, 1.96], [7.48, 7.98, 23.66], [7.48, 1.36, 24.31], [0.0, 3.27, 2.1], [0.0, 0.41, 3.09], [0.01, 7.11, 4.06], [0.01, 4.27, 5.01], [0.02, 1.44, 5.92], [0.02, 8.09, 6.92], [0.03, 5.28, 7.84], [0.03, 2.44, 8.76], [0.03, 9.11, 9.73], [0.02, 6.24, 10.77], [0.02, 3.45, 11.52], [-0.04, 0.61, 12.77], [-0.02, 3.35, 14.09], [-0.04, 6.13, 14.88], [-0.0, 9.01, 15.85], [-0.02, 2.34, 16.85], [-0.02, 5.2, 17.8], [-0.02, 8.02, 18.69], [-0.02, 1.38, 19.69], [-0.01, 4.22, 20.61], [-0.01, 7.08, 21.56], [-0.0, 0.38, 22.52], [-0.0, 3.26, 23.51], [3.0, 3.27, 2.1], [3.0, 0.41, 3.09], [3.0, 7.11, 4.06], [3.01, 4.27, 5.01], [3.01, 1.44, 5.92], [3.01, 8.09, 6.93], [3.01, 5.28, 7.85], [3.01, 2.44, 8.77], [3.02, 9.12, 9.76], [3.05, 6.32, 10.87], [3.01, 3.46, 11.54], [3.02, 0.61, 12.72], [2.98, 3.32, 14.11], [2.95, 6.01, 15.0], [2.97, 9.01, 15.89], [2.97, 2.33, 16.85], [2.98, 5.18, 17.81], [2.98, 8.02, 18.7], [2.98, 1.38, 19.7], [2.98, 4.22, 20.62], [2.98, 7.08, 21.56], [2.99, 0.38, 22.52], [2.99, 3.26, 23.51], [5.99, 3.27, 2.1], [5.99, 0.41, 3.09], [6.0, 7.11, 4.06], [6.0, 4.27, 5.01], [6.0, 1.44, 5.92], [6.0, 8.1, 6.93], [6.0, 5.27, 7.84], [6.01, 2.43, 8.77], [6.03, 9.12, 9.72], [6.03, 6.26, 10.76], [6.01, 3.47, 11.52], [6.03, 0.55, 12.75], [5.97, 3.36, 14.09], [5.96, 6.15, 14.87], [5.95, 9.01, 15.84], [5.97, 2.34, 16.85], [5.97, 5.2, 17.8], [5.97, 8.02, 18.69], [5.98, 1.38, 19.69], [5.98, 4.22, 20.61], [5.98, 7.08, 21.56], [5.98, 0.38, 22.52], [5.98, 3.26, 23.51], [1.5, 5.2, 3.1], [1.51, 2.38, 4.01], [1.51, 8.98, 5.01], [1.51, 6.2, 5.94], [1.52, 3.35, 6.91], [1.52, 0.55, 7.85], [1.53, 7.16, 8.91], [1.53, 4.38, 9.77], [1.5, 1.52, 10.83], [1.5, 5.26, 12.88], [3.27, 7.9, 13.71], [1.48, 1.37, 14.75], [1.44, 4.21, 15.89], [1.46, 7.09, 16.72], [1.47, 0.46, 17.75], [1.48, 3.28, 18.71], [1.48, 6.14, 19.68], [1.49, 8.94, 20.6], [1.49, 2.34, 21.6], [1.49, 5.17, 22.52], [4.5, 5.2, 3.1], [4.5, 2.38, 4.01], [4.5, 8.98, 5.01], [4.5, 6.2, 5.94], [4.51, 3.35, 6.91], [4.49, 0.55, 7.86], [4.5, 7.16, 8.87], [4.49, 4.38, 9.77], [4.52, 1.55, 10.82], [4.63, 8.25, 11.56], [4.49, 5.24, 12.87], [4.49, 1.38, 14.75], [4.5, 4.22, 15.89], [4.48, 7.09, 16.73], [4.48, 0.46, 17.74], [4.47, 3.28, 18.71], [4.48, 6.14, 19.68], [4.48, 8.94, 20.6], [4.49, 2.34, 21.6], [4.49, 5.17, 22.52], [7.49, 5.2, 3.1], [7.49, 2.38, 4.01], [7.5, 8.98, 5.01], [7.5, 6.2, 5.94], [7.5, 3.35, 6.91], [7.52, 0.55, 7.84], [7.52, 7.15, 8.85], [7.52, 4.36, 9.75], [7.5, 1.54, 10.83], [7.53, 8.21, 11.53], [7.49, 5.27, 12.84], [7.47, 8.1, 14.09], [7.47, 1.43, 14.79], [7.46, 4.3, 15.85], [7.46, 7.08, 16.75], [7.46, 0.44, 17.7], [7.47, 3.28, 18.7], [7.47, 6.14, 19.68], [7.47, 8.94, 20.6], [7.48, 2.34, 21.6], [7.48, 5.17, 22.52], [1.41, 8.18, 11.81]]}, "run_times": ["search for forms and paths on the learned potential PET-MAD (155 atoms): 1,575 s on 16 vCPUs (AMD EPYC).", "r²SCAN relaxations of forms, paths and saddles in the DFT code, 11 runs (155 atoms): 25 to 106 s each on one H100.", "force constants on the learned potential PET-MAD, from which DFT's optimiser starts, 9 runs (155 atoms): 36 to 187 s each on 8 vCPUs (AMD EPYC, Intel Xeon).", "search for forms and paths on the learned potential PET-MAD, 10 runs (127 to 155 atoms): 2 to 295 s each on 8 vCPUs (AMD EPYC, Intel Xeon).", "r²SCAN single point, with a search for lower electronic states, in the DFT code, 19 runs (127 to 432 atoms): 37 to 97 s each on one H100.", "PBEsol stresses of the perfect crystal, for its lattice, in the DFT code (2 atoms): 8 s on 16 vCPUs (AMD EPYC).", "PBEsol single point, with a search for lower electronic states, in the DFT code, 7 runs (127 to 155 atoms): 17 to 34 s each on one H100.", "RPBE stresses of the perfect crystal, for its lattice, in the DFT code (2 atoms): 8 s on 16 vCPUs (AMD EPYC).", "RPBE single point, with a search for lower electronic states, in the DFT code, 7 runs (127 to 155 atoms): 17 to 19 s each on one H100.", "r²SCAN single point, with a search for lower electronic states, in the DFT code, 2 runs (128 to 156 atoms): 322 to 903 s each on 16 vCPUs (AMD EPYC).", "PBEsol single point, with a search for lower electronic states, in the DFT code (156 atoms): 20 s on one H200.", "RPBE single point, with a search for lower electronic states, in the DFT code (156 atoms): 16 s on one H200.", "r²SCAN relaxations of forms, paths and saddles in the DFT code, 7 runs (127 atoms): 266 to 585 s each on 8 vCPUs (AMD EPYC 9755).", "PBEsol single point, with a search for lower electronic states, in the DFT code (128 atoms): 93 s on 16 vCPUs (AMD EPYC).", "RPBE single point, with a search for lower electronic states, in the DFT code (128 atoms): 83 s on 16 vCPUs (AMD EPYC).", "r²SCAN relaxation (127 atoms): 193 s on 8 vCPUs (AMD EPYC 9755).", "r²SCAN relaxation (431 atoms): 18 s on one H100."]}